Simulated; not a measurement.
{"material": "P6/mmm YCu₅(0001) on P-3m1 GeSb₄Te₇(0001)", "family": "metals on semiconductors and insulators", "design": {"substrate": "GeSb4Te7", "film": "YCu5", "fit": 1}, "method": "Our DFT code. r²SCAN+rVV10 with PAW at 480 eV and a dipole correction, on two stoichiometric slabs that meet at one interface, in vacuum. A metal's slab is about 12 Å thick, and another's about 18 to 22 Å, or less in the densest crystals. The learned potential PET-MAD, with D3, thins the strained film, relaxes each slab's far face, and searches the placings of a few stored endings. It moves a magnetic metal, and some other magnets, only as a whole, and those thin as a usual metal does. For up to three pairs of endings, DFT then relaxes up to 6 Å on each side of the interface, with the rest of the film rigid, and the same atoms of each slab alone. The values are those of the pair with the highest work of separation less the cost of its two cuts, which is the potential's less what the bare slabs gain in DFT. Band edges are the unstrained bulk crystals' in HSE06, plus spin–orbit shifts from r²SCAN in VASP where an element is as heavy as Cu (in a magnet, only with Se, Br, Te or I). They are lined up by the atoms' potentials in each slab's middle, and followed to the interface along any field there. Where a metal's carriers enter r²SCAN's own bands, they are read just behind the relaxed atoms. The crystals were relaxed once beforehand in VASP's r²SCAN+rVV10, and PET-MAD ranked their faces.", "check_against_measurements": {"summary": "The barriers were compared with published measurements on 249 pairs, whatever face was measured and with a pair's two barriers related by its measured gap, and were 0.45 eV off for electrons and 0.53 for holes (root mean square), with the largest misses on wide gaps. Their differences between two substrates under one metal beat predicting none, though for electrons only narrowly without the gaps of over 5 eV, but those between two metals on one substrate didn't: they were 0.44 eV off against 0.38, though 70% of those measured at 0.2 eV or more had the right sign. The works were compared with those of 62 pairs, mostly from liquid drops on ceramics or glass and then raised by 28% (the median by which the solid metals' calculated surface energies exceed their liquids' measured surface tensions), and were 0.76 J/m² too high on average, most of all on nitrides, SiC and diamond, and their differences were worse than predicting none (1.04 against 0.54 J/m²). The dipole is unchecked. Where two metals' barriers were calculated to differ by 0.65 eV or more, the measured difference was typically a third of that, so a ranking of metals is the calculation's, and may not hold in real contacts. The 25 electron barriers that were calculated at 0.6 eV or less, with 1.5 eV or more for holes, were 0.5 eV too low on average. About a fifth of the library was added after this comparison: most of its magnets, ordered alloys and semimetals, every crystal of over 24 atoms, and those with Pr, Nd or a noble gas. Eleven electron barriers with those metals, seven of them Cr's, were then 0.77 eV off, or 0.43 without Cr on BN, which was 2.2 eV too low. Three more were stopped unfinished.", "properties": {"electron barrier": {"bar": "missed, with an error in a change of substrate of 0.63 eV, against a bar of 0.40 and 1.31 for predicting no change", "least_change_taken_as_resolved": "0.65 eV"}, "hole barrier": {"bar": "missed, with an error in a change of substrate of 0.80 eV, against a bar of 0.40 and 1.71 for predicting no change", "least_change_taken_as_resolved": "0.8 eV"}}, "failed": {"a barrier's change between two metals on one substrate": "an error of 0.44 eV, against a bar of 0.40 and 0.38 for predicting no change", "work of separation": "an error in a change of 1.04 J/m², against a bar of 0.45 and 0.54 for predicting no change"}}, "known_limit": "Against measurements of liquid metals on crystals with a gap, this method's works of separation did worse than predicting no change. They are those of ideal, clean faces, and can be many times the measured ones, above all on diamond, SiC and nitrides.", "no_result": "The band edges of bulk GeSb₄Te₇ couldn't be calculated, so no DFT was run on the interface. The electrons did not reach self-consistency.", "run_times": ["structure search with the learned potential PET-MAD and D3 (102 atoms): 144 s on 16 vCPUs (AMD EPYC).", "r²SCAN+rVV10 potentials and edges of a bulk crystal in our DFT code (12 atoms): 17 s on 16 vCPUs (AMD EPYC).", "HSE06 band edges of a bulk crystal in our DFT code (12 atoms): 36 s on 16 vCPUs (AMD EPYC).", "a step, with no result: 393 s on 16 vCPUs (AMD EPYC)."]}